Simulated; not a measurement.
{"formula": "SrAl2B28", "space_group": "P1", "property": "orbital make-up of the electronic states", "method": {"name": "r²SCAN, with Löwdin's projections of the states", "program": "our DFT code", "known_error": "In our tests on 61 crystals, our DFT code and VASP agreed within 0.05 eV on a centre and 1 point on a share nine times in ten, but another choice of orbitals often changes a share by 10 to 60% of itself, and typically moves a centre by 0.1 eV, or by 0.3 for an early metal's d and 0.7 for a metal's p."}, "notes": ["Our DFT code projects the states on free atoms' orbitals, made orthogonal by Löwdin's method, and our own script averages over energy, so counts and shares are approximate.", "A shell's centre is the mean energy of the middle 80% of its filled states, over all its element's atoms, and its marks are the means around their 10% and 90% points. Its count includes its share of the bonds, so a formally empty shell has one too.", "Energies are from the valence-band top, and states are counted down to −17 eV. A shell may have gaps between its marks, so its centre is a mean and needn't be a level. Weight in a distant band can pull a mark far out, and the centre too.", "The shares of the highest filled and the lowest empty state are means over any states that are degenerate with them. Those within 0.3 eV can differ, since a flatter band nearby can outweigh that state.", "The rest of the states lies in shells that aren't named, such as most elements' outer s, or in no orbital, as between the atoms. Most metals' empty p shells aren't projected on, so their neighbours' counts and shares take in part of that weight.", "The empty d shell of Sr is projected on for the shares, and not for the counts.", "The d shell of Sr is wide enough to take in part of the neighbours' states, so its weight in the filled states can be too high."], "structure": {"cell": {"a": 7.274, "b": 7.278, "c": 10.983, "alpha": 103.58, "beta": 100.69, "gamma": 111.15}, "sites": [["Sr", "1a", 0.0007, 0.0016, 0.0015], ["Sr", "1a", 0.2049, 0.4662, 0.2649], ["Al", "1a", 0.5605, 0.1774, 0.6153], ["Al", "1a", 0.5871, 0.4731, 0.8855], ["Al", "1a", 0.6277, 0.7744, 0.1527], ["Al", "1a", 0.9362, 0.5206, 0.5802], ["B", "1a", 0.004, 0.864, 0.494], ["B", "1a", 0.2003, 0.5985, 0.7734], ["B", "1a", 0.2033, 0.251, 0.4364], ["B", "1a", 0.2047, 0.0905, 0.2745], ["B", "1a", 0.2051, 0.7575, 0.9335], ["B", "1a", 0.2202, 0.3606, 0.7958], ["B", "1a", 0.2214, 0.1106, 0.5482], ["B", "1a", 0.2253, 0.6162, 0.0488], ["B", "1a", 0.2329, 0.371, 0.9647], ["B", "1a", 0.2326, 0.8653, 0.2986], ["B", "1a", 0.2415, 0.8696, 0.465], ["B", "1a", 0.3505, 0.6074, 0.9261], ["B", "1a", 0.3588, 0.11, 0.4241], ["B", "1a", 0.3709, 0.2804, 0.7076], ["B", "1a", 0.373, 0.6788, 0.6789], ["B", "1a", 0.3774, 0.5194, 0.525], ["B", "1a", 0.3812, 0.0209, 0.0238], ["B", "1a", 0.3825, 0.7921, 0.2101], ["B", "1a", 0.3839, 0.1812, 0.1856], ["B", "1a", 0.4043, 0.2853, 0.0506], ["B", "1a", 0.409, 0.7864, 0.5484], ["B", "1a", 0.515, 0.5195, 0.6769], ["B", "1a", 0.5178, 0.0226, 0.1791], ["B", "1a", 0.5616, 0.1891, 0.9662], ["B", "1a", 0.5643, 0.9407, 0.719], ["B", "1a", 0.5681, 0.4436, 0.2204], ["B", "1a", 0.5715, 0.18, 0.807], ["B", "1a", 0.5725, 0.697, 0.4687], ["B", "1a", 0.5858, 0.6902, 0.3126], ["B", "1a", 0.6112, 0.7773, 0.9566], ["B", "1a", 0.6274, 0.7715, 0.7975], ["B", "1a", 0.6297, 0.0234, 0.0473], ["B", "1a", 0.634, 0.286, 0.4588], ["B", "1a", 0.6309, 0.5262, 0.5488], ["B", "1a", 0.6367, 0.2741, 0.2999], ["B", "1a", 0.6789, 0.441, 0.0904], ["B", "1a", 0.6896, 0.9474, 0.5892], ["B", "1a", 0.7935, 0.1777, 0.2169], ["B", "1a", 0.7946, 0.6863, 0.7193], ["B", "1a", 0.8219, 0.6728, 0.0613], ["B", "1a", 0.8163, 0.2829, 0.0811], ["B", "1a", 0.8185, 0.4437, 0.2433], ["B", "1a", 0.8217, 0.9487, 0.7427], ["B", "1a", 0.8276, 0.1883, 0.5559], ["B", "1a", 0.8253, 0.7878, 0.5862], ["B", "1a", 0.8412, 0.3585, 0.8388], ["B", "1a", 0.848, 0.8559, 0.345], ["B", "1a", 0.9657, 0.6011, 0.8037], ["B", "1a", 0.9645, 0.0922, 0.3029], ["B", "1a", 0.9746, 0.6011, 0.9693], ["B", "1a", 0.9752, 0.1016, 0.4708], ["B", "1a", 0.9753, 0.3525, 0.7203], ["B", "1a", 0.9804, 0.8501, 0.2223], ["B", "1a", 0.9944, 0.213, 0.8314], ["B", "1a", 0.9938, 0.3737, 0.9907], ["B", "1a", 0.9991, 0.7096, 0.3344]], "relaxed_in": "r²SCAN", "starting_structure": "a guess, made by putting other elements into another crystal's structure, and relaxing or resizing it with learned potentials"}, "values": {"filled_shells": {"Al 3p": {"electrons_per_atom": 1.3, "centre_eV": -7.4, "lower_mark_eV": -13.2, "upper_mark_eV": -2.3}, "B 2p": {"electrons_per_atom": 2.4, "centre_eV": -4.75, "lower_mark_eV": -11.2, "upper_mark_eV": -1.1}}, "shares_within_0.3_eV_of_the_valence_band_top_percent": {"B 2p": 91, "Sr 4d": 2, "Al 3p": 1, "the rest": 6}, "shares_within_0.3_eV_of_the_conduction_band_bottom_percent": {"B 2p": 42, "Al 3p": 18, "Sr 4d": 3, "the rest": 37}, "shares_of_the_highest_filled_state_percent": {"B 2p": 93, "Al 3p": 3, "Sr 4d": 1, "the rest": 3}, "shares_of_the_lowest_empty_state_percent": {"B 2p": 45, "Al 3p": 16, "Sr 4d": 7, "the rest": 32}}, "ground_state": {"method": "r²SCAN", "program": "our DFT code", "energy_above_hull_meV_per_atom": 4, "magnetic_order": "none"}, "notes_on_the_results": {"notes": ["The remaining notes are on the crystal's structure and ground state.", "At its size, the gap in r²SCAN is typically 20 to 40% too narrow, by our tests, and can be under half the real one."]}, "run_times": {"this_property": ["Our DFT code, r²SCAN single point with density of states, 2 runs (62 atoms, 48 k-points, 486-point k-mesh for the density of states): 15 to 17 min each on 16 vCPUs (Intel Xeon).", "Of these, the runs added for the analysis of the shells (methods run: r²SCAN) used 4.5 vCPU-hours.", "Of these, the runs added for the analysis of the band edges (methods run: r²SCAN) used 3.9 vCPU-hours.", "A calculation may also rest on runs that weren't added for it."]}}